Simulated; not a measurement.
{"title": "Diffusion of N through Al, as an interstitial", "series": ["Light impurities in Al, between the sites", "N in elemental metals, between the sites"], "method": "Plane-wave PAW DFT in VASP 6.6.1, in a neutral periodic cell of the ideal crystal, of fixed size, with no spin–orbit coupling. The supercells have no spin, though PBEsol tested the guest's main structures for a moment. The learned potentials PET-MAD-S 1.6 and PET-OMat-S 1.0 proposed structures and shaped the optimiser's steps, and give none of the values. r²SCAN relaxed them with quicker settings: a coarse 2×2×2 k-mesh, a smearing of 0.2 eV, a cutoff of 400 eV, and softer PAW datasets, some with fewer semicore shells. Those also gave the guest's force constants, by central differences with the host held still. Its final energies are single points at 500 eV, with the recommended or harder datasets, on a 5×5×5 mesh in the coarse mesh's density (Harris's energy), extrapolated from a smearing of 0.1 eV to none. For those each structure was given any symmetry that it had within 0.1 Å, and stretched to those datasets' lattice, which was relaxed at 800 eV. r²SCAN+rVV10, PBEsol and RPBE gave single points at those structures on the coarse mesh, stretched to each one's own lattice (for r²SCAN+rVV10 only to first order, by the pressure), and take r²SCAN's correction for the mesh and its force constants. Each relaxed its own gases and elements.", "search": "Between them the potentials found 6 forms and tried 60 paths. r²SCAN's runs on those that could matter numbered 5 for single points, 1 for relaxations and 1 for searches for saddles. Each new saddle that converged was followed down to its ends. Twenty random cases were searched again, harder and from another seed but with the same potentials. They gave no path that was over 0.02 eV (1%) lower. The guest may push out a host atom that stays near, but the crystal has no other defect. In a real film, grain boundaries are often much faster than the lattice.", "definitions": "A migration barrier is the highest saddle of the lowest path found on which the guest can travel without end in those directions, over its lowest form. Directions are on the conventional cell's three axes. The diffusivity is a lone interstitial's, from harmonic transition-state theory for each hop found, summed over the crystal's network of them. It counts only the guest's own vibrations, and leaves out the host's, tunnelling, recrossing, expansion, melting and changes of phase. The theory fails where a barrier is under a few kT, and an error of 0.1 eV is 0.75 decades at 400 °C. The activation energy and D₀ are those of the tangent to ln D against 1/kT. The permeability is the interstitials' steady flux times a film's thickness, with 1 bar of each named gas on one side and no guest on the other. It assumes a dilute solution, surfaces in equilibrium with the gases, and that no compound of the guest forms, so under a reactive gas it's only a coefficient, to be scaled down to the guest's real activity. A relaxation volume is the defect's swelling of the crystal at a fixed shape: the rise in the cell's pressure times its volume, over the bulk modulus for an even scaling of the perfect crystal. A free crystal's can differ much where the crystal is anisotropic or its atoms shift under pressure, and a small one even in sign. The strain energy is roughly what the even swelling would release, and hasn't been taken off.", "known_errors": "The main method was set against measurements of B, C, N or O in metals, few of which are the metals of chips: 17 activation energies were off by 11% on average (0.16 eV, at worst 0.59, and 8 too high), and their changes between hosts by 43%, with the right sign in 26 of the 27 large ones; 14 diffusivities were off by 1.3 decades on average (at worst 2.8, and 2 too high). That missed our marks for the diffusivities. Any other quantity here is unchecked. In tests, a still finer mesh moved barriers by up to 0.04 eV (3%) in eight cases, harder datasets at 600 eV by up to 0.01 eV (1%) in six, and a self-consistent density by as much in five. The fine mesh's own correction can be 0.2 eV (about 10%), so the path that the coarse one chose may not be quite the lowest. The cell's size wasn't tested. Relaxation volumes come from the coarse mesh, and were up to 12% off for five interstitials, and probably about 20% for copper's vacancy, though one doubtful test gave 50%. A hop that seemed to lie well under the highest had only one single point, which can miss its top.", "host": {"name": "Al", "structure": "face-centred cubic", "space_group": "Fm-3m (225)", "r²SCAN lattice constants, Å": [3.986, 3.986, 3.986], "r²SCAN bulk modulus, under a uniform stretch with no relaxation, GPa": 94, "supercell": "108 sites, about 12 Å or more from their images"}, "values": {"migration barrier in all three dimensions, eV": {"static": {"r²SCAN": 1.07, "r²SCAN+rVV10": 1.06, "PBEsol": 0.93, "RPBE": 0.94}, "with zero-point energies": {"r²SCAN": 1.03, "r²SCAN+rVV10": 1.02, "PBEsol": 0.89, "RPBE": 0.9}}, "agreement": "r²SCAN, r²SCAN+rVV10, PBEsol and RPBE put the lowest static barrier from 0.93 to 1.07 eV, a spread of 13% of r²SCAN's value.", "diffusivity": {"log₁₀ D, with D in m²/s": {"100 °C": {"r²SCAN": -20.1, "r²SCAN+rVV10": -20.0, "PBEsol": -18.2, "RPBE": -18.4}, "400 °C": {"r²SCAN": -13.8, "r²SCAN+rVV10": -13.7, "PBEsol": -12.7, "RPBE": -12.8}, "800 °C": {"r²SCAN": -10.8, "r²SCAN+rVV10": -10.8, "PBEsol": -10.2, "RPBE": -10.2}}, "activation energy at 400 °C, eV": {"r²SCAN": 1.06, "r²SCAN+rVV10": 1.05, "PBEsol": 0.92, "RPBE": 0.93}, "log₁₀ D₀ at 400 °C, with D₀ in m²/s": {"r²SCAN": -5.8, "r²SCAN+rVV10": -5.8, "PBEsol": -5.8, "RPBE": -5.8}}, "log₁₀ of the permeability, in atoms m⁻¹ s⁻¹": {"under N₂": {"100 °C": {"r²SCAN": 15.4, "r²SCAN+rVV10": 16.8, "PBEsol": 17.9, "RPBE": 10.7}, "400 °C": {"r²SCAN": 16.8, "r²SCAN+rVV10": 17.6, "PBEsol": 18.2, "RPBE": 14.2}, "800 °C": {"r²SCAN": 17.6, "r²SCAN+rVV10": 18.1, "PBEsol": 18.5, "RPBE": 15.9}}, "under NH₃ and H₂": {"100 °C": {"r²SCAN": 12.1, "r²SCAN+rVV10": 13.5, "PBEsol": 11.4, "RPBE": 9.6}, "400 °C": {"r²SCAN": 17.6, "r²SCAN+rVV10": 18.3, "PBEsol": 17.2, "RPBE": 16.2}, "800 °C": {"r²SCAN": 20.3, "r²SCAN+rVV10": 20.8, "PBEsol": 20.0, "RPBE": 19.4}}}}, "the lowest form, in r²SCAN": {"form": "The guest lies 1.73 Å from the nearest site, which is one of Al.", "guest's nearest atoms' distances, Å": {"Al": [1.86, 1.86, 1.86, 1.86]}, "guest's Bader charge, e": -2.45, "guest's Bader volume, Å³": 14.9, "quanta of the guest's vibrations, meV": [73, 73, 73], "relaxation volume, Å³": 9.5, "strain energy of the fixed cell, eV": 0.02, "atoms around the guest (x y z from it, Å)": "Al -1.07 -1.07 1.07; Al 1.07 -1.07 -1.07; Al -1.07 1.07 -1.07; Al 1.07 1.07 1.07; Al -1.00 -3.03 -1.00; Al 1.00 -3.03 1.00; Al -3.03 -1.00 -1.00; Al -1.00 -1.00 -3.03; Al 1.00 -1.00 3.03; Al 3.03 -1.00 1.00; Al -3.03 1.00 1.00; Al -1.00 1.00 3.03; Al 1.00 1.00 -3.03; Al 3.03 1.00 -1.00; Al -1.00 3.03 1.00; Al 1.00 3.03 -1.00"}, "the highest saddle for travel in all three dimensions, in r²SCAN": {"on a hop in which": "the guest moves 1.52 Å", "form": "The guest lies 1.55 Å from the nearest site, which is one of Al.", "guest's nearest atoms' distances, Å": {"Al": [1.84, 1.84, 1.91, 2.22]}, "guest's Bader charge, e": -2.46, "guest's Bader volume, Å³": 15.4, "quanta of the guest's vibrations across the path, meV": [57, 83], "relaxation volume, Å³": 7.8, "strain energy of the fixed cell, eV": 0.01, "atoms around the guest (x y z from it, Å)": "Al 1.69 -0.67 -0.30; Al -0.67 1.69 -0.30; Al -0.62 -0.62 1.71; Al -0.54 -0.54 -2.08; Al 1.47 1.47 1.74; Al -0.58 -2.70 -0.26; Al -2.70 -0.58 -0.26; Al 1.47 1.47 -2.34; Al 1.42 -2.63 1.72; Al -2.63 1.42 1.72"}, "path": {"about": "These hops can be repeated without end, with any steps between forms that differ by under 0.35 Å, which are taken to have no barrier and aren't listed. Energies here are r²SCAN's with the quicker settings, which can be 0.1 eV or more off, over form A, which is the lowest. A form with no energy wasn't fully relaxed in DFT, and its shape may be a learned potential's.", "forms": {"A": {"energy, eV": 0.0, "form": "The guest lies 1.73 Å from the nearest site, which is one of Al.", "guest's nearest atoms' distances, Å": {"Al": [1.86, 1.86, 1.86, 1.86]}}, "B": {"energy, eV": null, "form": "The guest lies 1.56 Å from the nearest site, which is one of Al.", "guest's nearest atoms' distances, Å": {"Al": [1.88, 2.02, 2.02, 2.03, 2.04]}}}, "hops": [{"from": "A", "to": "B", "in which": "the guest moves 1.52 Å", "top, eV": 1.04}, {"from": "B", "to": "A", "in which": "the guest moves 1.52 Å", "top, eV": 1.04}]}, "run_times": ["a perfect crystal, relaxed in r²SCAN in VASP, 3 runs (1 atoms): 31 to 73 s each on 32 vCPUs (AMD EPYC, Intel Xeon).", "a perfect crystal, relaxed in PBEsol in VASP, 2 runs (1 atoms): 27 to 30 s each on 32 vCPUs (AMD EPYC).", "a perfect crystal, relaxed in RPBE in VASP, 2 runs (1 atoms): 27 s each on 32 vCPUs (AMD EPYC).", "a perfect crystal, relaxed in r²SCAN+rVV10 in VASP, 2 runs (1 atoms): 52 to 121 s each on 32 vCPUs (AMD EPYC, Intel Xeon).", "a reference gas, relaxed in r²SCAN in VASP, with its vibrations, 3 runs (2 to 4 atoms): 197 to 542 s each on 16 vCPUs (AMD EPYC).", "a reference gas, relaxed in PBEsol in VASP, with its vibrations, 3 runs (2 to 4 atoms): 131 to 211 s each on 16 vCPUs (AMD EPYC).", "a reference gas, relaxed in RPBE in VASP, with its vibrations, 3 runs (2 to 4 atoms): 90 to 210 s each on 16 vCPUs (AMD EPYC).", "a reference gas, relaxed in r²SCAN+rVV10 in VASP, with its vibrations, 3 runs (2 to 4 atoms): 550 to 1,448 s each on 16 vCPUs (AMD EPYC).", "single points in r²SCAN and r²SCAN+rVV10 in VASP, with Bader charges by critic2, and r²SCAN's levels on the fine mesh, 3 runs (108 to 109 atoms): 731 to 3,571 s each on 32 vCPUs (AMD EPYC, Intel Xeon).", "a PBEsol single point in VASP, on the coarse mesh, 3 runs (108 to 109 atoms): 194 to 348 s each on 16 vCPUs (AMD EPYC, Intel Xeon).", "a RPBE single point in VASP, on the coarse mesh, 3 runs (108 to 109 atoms): 182 to 411 s each on 16 vCPUs (AMD EPYC).", "a search for forms and paths with the learned potential PET-MAD-S 1.6, which only proposes structures (109 atoms): 985 s on 8 vCPUs (AMD EPYC).", "a search for forms and paths with the learned potential PET-OMat-S 1.0, which only proposes structures (109 atoms): 389 s on 8 vCPUs (AMD EPYC).", "the choice of the next runs, with any further paths from the learned potential PET-MAD-S 1.6, 3 runs: 2 s each on 4 vCPUs (Intel Xeon).", "a r²SCAN single point in VASP, to screen a proposed structure, 5 runs (109 atoms): 198 to 460 s each on 16 vCPUs (AMD EPYC, Intel Xeon).", "a r²SCAN relaxation in VASP, with the guest's force constants (109 atoms): 1,451 s on 32 vCPUs (AMD EPYC).", "a r²SCAN search for a saddle in VASP, with the guest's force constants and a descent to its ends (109 atoms): 2,485 s on 32 vCPUs (Intel Xeon).", "PBEsol single points in VASP, with and without spin, 2 runs (109 atoms): 522 to 800 s each on 16 vCPUs (Intel Xeon)."]}